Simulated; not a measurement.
{"formula": "SrGa4Te7", "space_group": "Pmn2_1", "property": "orbital make-up of the electronic states", "method": {"name": "r²SCAN+rVV10, with Löwdin's projections of the states", "program": "our DFT code", "known_error": "In our tests on 61 crystals, our DFT code and VASP agreed within 0.05 eV on a centre and 1 point on a share nine times in ten, but another choice of orbitals often changes a share by 10 to 60% of itself, and typically moves a centre by 0.1 eV, or by 0.3 for an early metal's d and 0.7 for a metal's p."}, "notes": ["Our DFT code projects the states on free atoms' orbitals, made orthogonal by Löwdin's method, and our own script averages over energy, so counts and shares are approximate.", "A shell's centre is the mean energy of the middle 80% of its filled states, over all its element's atoms, and its marks are the means around their 10% and 90% points. Its count includes its share of the bonds, so a formally empty shell has one too.", "Energies are from the valence-band top, and states are counted down to −17 eV. A shell may have gaps between its marks, so its centre is a mean and needn't be a level. Weight in a distant band can pull a mark far out, and the centre too.", "The shares of the highest filled and the lowest empty state are means over any states that are degenerate with them. Those within 0.3 eV can differ, since a flatter band nearby can outweigh that state.", "The rest of the states lies in shells that aren't named, such as most elements' outer s, or in no orbital, as between the atoms. Most metals' empty p shells aren't projected on, so their neighbours' counts and shares take in part of that weight.", "The empty d shell of Sr is projected on for the shares, and not for the counts.", "The d shell of Sr is wide enough to take in part of the neighbours' states, so its weight in the filled states can be too high.", "These states are calculated without spin–orbit coupling, which would split Te 5p.", "The remaining notes are on the crystal's structure and ground state.", "The gap in r²SCAN+rVV10 is typically 20 to 30% too narrow, by our tests.", "With spin–orbit coupling a gap in r²SCAN+rVV10 is usually too narrow, so it needn't be nearer the real one than the gap without."], "caution": "The crystal's structure or ground state is in some doubt; see the notes after the results.", "structure": {"cell": {"a": 16.67, "b": 7.031, "c": 6.813}, "sites": [["Sr", "2a", 0, 0.1027, 0], ["Ga", "4b", 0.1224, 0.6558, 0.2625], ["Ga", "4b", 0.2502, 0.8311, 0.7729], ["Te", "2a", 0, 0.8406, 0.4113], ["Te", "4b", 0.1118, 0.6997, 0.883], ["Te", "4b", 0.1126, 0.3046, 0.3808], ["Te", "4b", 0.2398, 0.1925, 0.882]], "relaxed_in": "r²SCAN+rVV10", "starting_structure": "a guess, made by putting other elements into a known structure and scaling its cell"}, "values": {"filled_shells": {"Ga 4s": {"electrons_per_atom": 1.1, "centre_eV": -6.86, "lower_mark_eV": -11.7, "upper_mark_eV": -4.0}, "Ga 4p": {"electrons_per_atom": 1.9, "centre_eV": null, "lower_mark_eV": null, "upper_mark_eV": -1.3}, "Te 5s": {"electrons_per_atom": 1.7, "centre_eV": -10.62, "lower_mark_eV": -11.9, "upper_mark_eV": -6.0}, "Te 5p": {"electrons_per_atom": 4.4, "centre_eV": -2.1, "lower_mark_eV": -5.1, "upper_mark_eV": -0.5}}, "shares_within_0.3_eV_of_the_valence_band_top_percent": {"Te 5p": 89, "Ga 4p": 4, "Sr 4d": 3, "Te 5s": 1, "Ga 4s": 1, "the rest": 3}, "shares_within_0.3_eV_of_the_conduction_band_bottom_percent": {"Te 5p": 35, "Ga 4s": 31, "Ga 4p": 12, "Sr 4d": 10, "Te 5s": 4, "the rest": 8}, "shares_of_the_highest_filled_state_percent": {"Te 5p": 90, "Ga 4p": 3, "Sr 4d": 2, "the rest": 4}, "shares_of_the_lowest_empty_state_percent": {"Te 5p": 29, "Ga 4s": 27, "Sr 4d": 19, "Ga 4p": 13, "Te 5s": 4, "the rest": 8}}, "ground_state": {"method": "r²SCAN+rVV10", "program": "our DFT code", "energy_above_hull_meV_per_atom": 52, "magnetic_order": "none"}, "notes_on_the_results": {"notes": ["Part of Ga 4p lies far down, among the s bands, which pull its lower mark down to −11.0 eV, and can pull its centre too, which comes out at −4.56 eV, so neither is given as a value.", "The remaining notes are on the crystal's structure and ground state.", "The ground state's band edges weren't searched for again with spin–orbit coupling, so its gap with that may be too wide."]}, "run_times": {"this_property": ["Our DFT code, r²SCAN+rVV10 single point with density of states, 2 runs (24 atoms, 48 k-points, 256-point k-mesh for the density of states): 4.0 to 4.1 min each on 16 vCPUs (AMD EPYC).", "Of these, the runs added for the analysis of the shells (methods run: r²SCAN+rVV10) used 66 vCPU-minutes.", "Of these, the runs added for the analysis of the band edges (methods run: r²SCAN+rVV10) used 64 vCPU-minutes.", "A calculation may also rest on runs that weren't added for it."]}}